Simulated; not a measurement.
{"material": "I4/mcm AgAuF₄(101) on P6₃/mmc BN(0001)", "family": "junctions of semiconductors and insulators", "design": {"substrate": "BN", "film": "AgAuF4", "fit": 1}, "method": "One abrupt interface between two stoichiometric slabs in vacuum, at 0 K, with the film strained to the substrate. Indices are on the axes of each space group's standard setting. Each crystal was relaxed beforehand in r²SCAN+rVV10 in VASP. The learned potential PET-MAD ranked its faces and endings, and with D3 chose the arrangement, and but for magnetic metals and some other magnets set the film's thinning and inner displacements and each slab's far face, which DFT holds as they are. r²SCAN+rVV10 in our DFT code (PAW, 480 eV, dipole correction) relaxed up to 6 Å on each side of the interface, and the same atoms of each slab alone, for up to three pairs of endings. The values are those of the pair with the highest work of separation less the cost of its two cuts, which is the potential's less what the bare slabs gain in DFT. Band edges are those of the unstrained bulk crystals in HSE06, plus any spin–orbit shift from r²SCAN in VASP, lined up by the atoms' potentials in each slab's middle, and followed to the interface along any field there.", "check_against_measurements": {"summary": "The valence offsets were compared with published measurements on 103 pairs, whatever face was measured, and the conduction offsets on 40, many of them derived from measured gaps. They were 0.91 and 0.93 eV off (root mean square). Half of the valence offsets were within 0.38 eV, but 19 missed by over 1 eV, and the worst by 3.9 eV. Sorted afterwards, those with a face that is said to be made neutral by a partly filled plane, or with a warning of a field, did no better than predicting no change, and those with a gap of over 6 eV were about 1.2 eV off. The work and the dipole are unchecked. About a fifth of the library was added after this comparison: most of its magnets, ordered alloys and semimetals, every crystal of over 24 atoms, and those with Pr, Nd or a noble gas.", "properties": {"valence offset": {"bar": "missed, with a mean error in a change of 0.92 eV, against a bar of 0.35 and 1.76 for predicting no change", "least_change_taken_as_resolved": "0.95 eV"}, "conduction offset": {"bar": "missed, with a mean error in a change of 0.70 eV, against a bar of 0.35 and 1.42 for predicting no change", "least_change_taken_as_resolved": "0.95 eV"}}}, "known_limit": "Our DFT code often warns that a k-mesh, which is shifted off Γ, lacks the crystal's symmetry. For 107 bulk crystals with that warning, the HSE06 gaps were within 0.1 eV of VASP's. Its effect on the slabs is untested.", "warnings": ["Nothing tests how far the two crystals would react in time, or whether this interface could be grown. Other faces, endings or oxygen contents can give very different values."], "caution": "Some of these results are doubtful; see the notes after them.", "substrate": {"formula": "BN", "space_group": "P6_3/mmc", "lattice_lengths_A": [2.502, 2.502, 6.471], "face": "(0001)", "cells_in_the_ending": 1, "outer_planes_before_relaxing": "BN, BN at 3.2 Å", "on_the_relaxed_bare_face": "each element's outermost atom lies at a depth of 0.0 Å for B and 0.0 Å for N", "hse06_gap_eV": 5.52, "r2scan_rvv10_gap_without_spin_orbit_coupling_eV": 4.72, "spin_orbit_coupling_included": false, "bare_ionisation_energy_eV": 6.58, "bare_electron_affinity_eV": 1.06}, "film": {"formula": "AgAuF4", "space_group": "I4/mcm", "lattice_lengths_A": [5.623, 5.623, 10.803], "face": "(101)", "cells_in_the_ending": 2, "outer_planes_before_relaxing": "F, AuF at 1.4 Å, F at 1.7 Å, Ag₂F₂ at 2.6 Å", "on_the_relaxed_bare_face": "each element's outermost atom lies at a depth of 0.0 Å for F, 1.4 Å for Au and 2.6 Å for Ag", "note": "The lattice lengths are the unstrained crystal's, and the bare levels the strained film's.", "hse06_gap_eV": 2.3, "r2scan_rvv10_gap_without_spin_orbit_coupling_eV": 1.03, "spin_orbit_coupling_included": true, "bare_ionisation_energy_eV": 8.7, "bare_electron_affinity_eV": 6.4}, "fit": "2 cells of AgAuF₄(101) on 12 of BN(0001), with [1-1-1] along [5-4-10], in 65.1 Å² and 264 atoms; the film is strained by −1.2% and −3.8% in the plane and +3.5% along its normal", "values": {"valence_offset_eV": -1.15, "conduction_offset_eV": -4.37, "work_of_separation_J_per_m2": 0.2, "shortest_distance_across_A": 2.72, "interface_dipole_eV": 0.96, "alignment": "staggered (type II), with the lower conduction edge in AgAuF₄ and the higher valence edge in BN"}, "standard_errors": {}, "definitions": {"valence_offset_eV": "The film's valence edge less the substrate's.", "conduction_offset_eV": "The film's conduction edge less the substrate's.", "work_of_separation_J_per_m2": "The energy to part the interface into two relaxed slabs, with the film still strained.", "shortest_distance_across_A": "The shortest distance between an atom of the substrate and one of the film.", "interface_dipole_eV": "How far joining raises the film's levels against the substrate's, from where a common vacuum level puts them."}, "search": ["the learned potential PET-MAD, with D3's dispersion, relaxed 32 placings, and has a work of separation of 0.40 J/m² for this one", "BN ends, before relaxing and in one cell of its face, in BN, BN at 3.2 Å", "AgAuF₄(101) is made neutral by a partly filled outer plane, and ends, before relaxing and in 2 cells of its face, in F, AuF at 1.4 Å, F at 1.7 Å, Ag₂F₂ at 2.6 Å"], "other_endings": [], "bonding": "shortest distance across 2.72 Å (F–B, the film's atom first); contacts within 1.17 times their covalent radii and 0.7 Å of both atoms' shortest: none", "structure": {"cell_A": [[-1.251, 6.501, 0.0], [-10.009, 0.0, 0.0], [0.0, 0.0, 60.48]], "symbols": "B N B N B N B N B N B N B N B N B N B N B N B N B N B N B N B N B N B N B N B N B N B N B N B N B N B N B N B N B N B N B N B N B N B N B N B N B N B N B N B N B N B N B N B N B N B N B N B N B N B N B N B N B N B N B N B N B N B N B N B N B N B N B N B N B N B N B N B N B N B N B N B N F F Au F F F Ag Ag F F F Au Au F F F F Ag Ag F F F F Au Au F F F F Ag Ag F F F F Au Au F F F F Ag Ag F F F F Au Au F F F F Ag Ag F F F F Au Au F F F F Ag Ag F F F F Au Au F F F F Ag Ag F F F F Au Au F F F F Ag Ag F F F F Au Au F F F F Ag Ag F F F F Au Au F F F Ag Ag F F F Au F F", "substrate_atoms": 144, "positions_from_the_learned_potential_A": [[-7.49, 1.44, 6.91], [-6.24, 0.72, 6.91], [-6.27, 0.71, 10.23], [-7.52, 1.44, 10.23], [-7.51, 1.44, 13.6], [-6.26, 0.72, 13.6], [-6.26, 0.72, 16.84], [-7.51, 1.44, 16.84], [-7.49, 1.45, 20.21], [-6.24, 0.72, 20.2], [-6.22, 0.73, 23.54], [-7.47, 1.45, 23.59], [-8.74, 3.61, 6.91], [-7.49, 2.89, 6.91], [-7.52, 2.88, 10.23], [-8.77, 3.6, 10.23], [-8.76, 3.61, 13.6], [-7.51, 2.89, 13.6], [-7.51, 2.89, 16.84], [-8.76, 3.61, 16.84], [-8.74, 3.61, 20.21], [-7.49, 2.89, 20.2], [-7.47, 2.9, 23.59], [-8.73, 3.62, 23.61], [-9.99, 5.78, 6.91], [-8.74, 5.06, 6.91], [-8.77, 5.05, 10.23], [-10.02, 5.77, 10.23], [-10.01, 5.78, 13.6], [-8.76, 5.06, 13.6], [-8.76, 5.06, 16.84], [-10.01, 5.78, 16.84], [-9.99, 5.78, 20.21], [-8.74, 5.06, 20.2], [-8.72, 5.07, 23.6], [-9.98, 5.79, 23.6], [-4.99, 1.44, 6.91], [-3.74, 0.72, 6.91], [-3.76, 0.71, 10.23], [-5.01, 1.44, 10.23], [-5.0, 1.44, 13.6], [-3.75, 0.72, 13.6], [-3.75, 0.72, 16.84], [-5.0, 1.44, 16.84], [-4.99, 1.45, 20.2], [-3.74, 0.72, 20.19], [-3.72, 0.73, 23.42], [-4.97, 1.45, 23.43], [-6.24, 3.61, 6.91], [-4.99, 2.89, 6.91], [-5.01, 2.88, 10.23], [-6.27, 3.6, 10.23], [-6.26, 3.61, 13.6], [-5.0, 2.89, 13.6], [-5.0, 2.89, 16.84], [-6.26, 3.61, 16.84], [-6.24, 3.61, 20.2], [-4.99, 2.89, 20.19], [-4.97, 2.9, 23.49], [-6.22, 3.62, 23.52], [-7.49, 5.78, 6.91], [-6.24, 5.06, 6.91], [-6.27, 5.05, 10.23], [-7.52, 5.77, 10.23], [-7.51, 5.78, 13.6], [-6.26, 5.06, 13.6], [-6.26, 5.06, 16.84], [-7.51, 5.78, 16.84], [-7.49, 5.78, 20.21], [-6.24, 5.06, 20.2], [-6.22, 5.07, 23.52], [-7.47, 5.79, 23.55], [-2.49, 1.44, 6.91], [-1.23, 0.72, 6.91], [-1.26, 0.71, 10.23], [-2.51, 1.44, 10.23], [-2.5, 1.44, 13.6], [-1.25, 0.72, 13.6], [-1.25, 0.72, 16.84], [-2.5, 1.44, 16.84], [-2.49, 1.45, 20.2], [-1.23, 0.72, 20.2], [-1.22, 0.73, 23.51], [-2.47, 1.45, 23.4], [-3.74, 3.61, 6.91], [-2.49, 2.89, 6.91], [-2.51, 2.88, 10.23], [-3.76, 3.6, 10.23], [-3.75, 3.61, 13.6], [-2.5, 2.89, 13.6], [-2.5, 2.89, 16.84], [-3.75, 3.61, 16.84], [-3.74, 3.61, 20.2], [-2.49, 2.89, 20.19], [-2.47, 2.9, 23.47], [-3.72, 3.62, 23.46], [-4.99, 5.78, 6.91], [-3.74, 5.06, 6.91], [-3.76, 5.05, 10.23], [-5.01, 5.77, 10.23], [-5.0, 5.78, 13.6], [-3.75, 5.06, 13.6], [-3.75, 5.06, 16.84], [-5.0, 5.78, 16.84], [-4.99, 5.78, 20.2], [-3.74, 5.06, 20.19], [-3.72, 5.07, 23.48], [-4.97, 5.79, 23.46], [-9.99, 1.44, 6.91], [-8.74, 0.72, 6.91], [-8.77, 0.71, 10.23], [-10.02, 1.44, 10.23], [-10.01, 1.44, 13.6], [-8.76, 0.72, 13.6], [-8.76, 0.72, 16.84], [-10.01, 1.44, 16.84], [-9.99, 1.45, 20.21], [-8.74, 0.72, 20.21], [-8.72, 0.73, 23.61], [-9.98, 1.45, 23.58], [-1.23, 3.61, 6.91], [-9.99, 2.89, 6.91], [-10.02, 2.88, 10.23], [-1.26, 3.6, 10.23], [-1.25, 3.61, 13.6], [-10.01, 2.89, 13.6], [-10.01, 2.89, 16.84], [-1.25, 3.61, 16.84], [-1.24, 3.61, 20.21], [-9.99, 2.89, 20.2], [-9.98, 2.9, 23.57], [-1.22, 3.62, 23.49], [-2.49, 5.78, 6.91], [-1.23, 5.06, 6.91], [-1.26, 5.05, 10.23], [-2.51, 5.77, 10.23], [-2.5, 5.78, 13.6], [-1.25, 5.06, 13.6], [-1.25, 5.06, 16.84], [-2.5, 5.78, 16.84], [-2.48, 5.78, 20.2], [-1.23, 5.06, 20.2], [-1.22, 5.06, 23.54], [-2.47, 5.79, 23.5], [-4.91, 1.19, 53.57], [-6.32, 3.18, 52.37], [-4.58, 2.37, 52.13], [-2.83, 1.58, 51.85], [-10.25, 3.03, 51.17], [-6.16, 6.18, 51.05], [-8.02, 2.89, 50.9], [-3.77, 5.98, 50.85], [-4.2, 3.63, 50.65], [-6.29, 1.66, 49.77], [-1.7, 4.97, 49.88], [-7.28, 6.26, 49.5], [-1.47, 3.04, 49.67], [-7.03, 4.36, 49.22], [-1.26, 1.12, 49.45], [-8.91, 2.38, 48.5], [-4.57, 5.67, 48.5], [-5.04, 3.27, 48.31], [-9.52, 0.02, 48.24], [-2.67, 3.04, 48.13], [-8.42, 6.31, 47.92], [-4.71, 1.13, 47.18], [-10.34, 4.32, 47.17], [-2.98, 0.28, 46.94], [-8.59, 3.51, 46.93], [-6.85, 2.68, 46.71], [-2.52, 5.91, 46.68], [-8.9, 0.69, 45.91], [-4.53, 3.94, 45.91], [-6.52, 0.49, 45.61], [-2.14, 3.74, 45.61], [-2.61, 1.38, 45.37], [-8.24, 4.63, 45.37], [-5.78, 6.01, 44.59], [-10.16, 2.76, 44.59], [-5.69, 4.07, 44.33], [-10.06, 0.82, 44.33], [-5.6, 2.13, 44.08], [-1.22, 5.38, 44.08], [-7.51, 0.25, 43.3], [-3.13, 3.5, 43.3], [-3.61, 1.15, 43.06], [-9.24, 4.4, 43.06], [-1.22, 0.95, 42.76], [-6.85, 4.2, 42.76], [-4.49, 5.53, 42.0], [-8.87, 2.28, 42.0], [-2.76, 4.65, 41.76], [-7.14, 1.4, 41.76], [-5.42, 0.53, 41.52], [-1.04, 3.78, 41.52], [-8.69, 5.11, 40.75], [-3.06, 1.86, 40.75], [-6.3, 4.91, 40.45], [-0.67, 1.66, 40.45], [-2.4, 5.8, 40.21], [-6.78, 2.55, 40.21], [-4.31, 3.93, 39.43], [-8.69, 0.68, 39.43], [-4.22, 1.99, 39.17], [-9.85, 5.24, 39.17], [-4.13, 0.05, 38.92], [-9.76, 3.3, 38.92], [-7.3, 4.67, 38.14], [-1.67, 1.42, 38.14], [-3.39, 5.57, 37.9], [-7.77, 2.32, 37.9], [-11.01, 5.37, 37.6], [-5.38, 2.12, 37.6], [-3.02, 3.45, 36.84], [-7.4, 0.2, 36.84], [-1.3, 2.58, 36.6], [-6.93, 5.83, 36.6], [-5.2, 4.95, 36.36], [-9.58, 1.7, 36.36], [-7.22, 3.04, 35.59], [-2.84, 6.29, 35.59], [-4.83, 2.83, 35.29], [-10.46, 6.08, 35.29], [-0.93, 3.72, 35.05], [-5.31, 0.47, 35.05], [-2.85, 1.85, 34.27], [-8.48, 5.1, 34.27], [-4.0, 6.41, 34.01], [-8.38, 3.16, 34.01], [-3.91, 4.47, 33.76], [-8.29, 1.22, 33.76], [-5.83, 2.6, 32.98], [-1.45, 5.85, 32.98], [-1.92, 3.49, 32.74], [-6.3, 0.24, 32.74], [-9.55, 3.29, 32.44], [-3.92, 0.04, 32.44], [-1.57, 1.3, 31.66], [-7.21, 4.58, 31.67], [-9.83, 0.48, 31.42], [-5.5, 3.7, 31.41], [-3.78, 2.85, 31.16], [-9.31, 6.19, 31.15], [-5.73, 0.88, 29.8], [-1.24, 4.2, 30.39], [-3.42, 0.66, 30.15], [-8.91, 3.99, 30.07], [-9.48, 1.63, 29.87], [-5.22, 4.82, 29.84], [-2.67, 6.21, 29.13], [-7.25, 2.84, 28.62], [-2.51, 4.28, 28.92], [-7.07, 0.91, 28.38], [-2.36, 2.33, 28.72], [-8.17, 5.46, 28.19], [-4.96, 0.05, 26.36], [-0.49, 1.4, 27.59], [-6.06, 4.51, 27.45], [-8.37, 0.99, 26.91], [-3.79, 4.39, 27.48], [-5.2, 2.67, 26.13], [-3.65, 1.49, 26.25], [-2.16, 0.26, 26.25], [-2.28, 2.83, 26.03]], "relaxed_positions_A": [[-7.49, 1.44, 6.91], [-6.24, 0.72, 6.91], [-6.27, 0.71, 10.23], [-7.52, 1.44, 10.23], [-7.51, 1.44, 13.6], [-6.26, 0.72, 13.6], [-6.26, 0.72, 16.84], [-7.51, 1.44, 16.84], [-7.49, 1.45, 20.16], [-6.24, 0.73, 20.15], [-6.23, 0.74, 23.46], [-7.48, 1.46, 23.5], [-8.74, 3.61, 6.91], [-7.49, 2.89, 6.91], [-7.52, 2.88, 10.23], [-8.77, 3.6, 10.23], [-8.76, 3.61, 13.6], [-7.51, 2.89, 13.6], [-7.51, 2.89, 16.84], [-8.76, 3.61, 16.84], [-8.74, 3.62, 20.16], [-7.49, 2.9, 20.16], [-7.48, 2.9, 23.49], [-8.73, 3.63, 23.52], [-9.99, 5.78, 6.91], [-8.74, 5.06, 6.91], [-8.77, 5.05, 10.23], [-10.02, 5.77, 10.23], [-10.01, 5.78, 13.6], [-8.76, 5.06, 13.6], [-8.76, 5.06, 16.84], [-10.01, 5.78, 16.84], [-9.99, 5.79, 20.16], [-8.74, 5.06, 20.16], [-8.73, 5.07, 23.5], [-9.98, 5.79, 23.51], [-4.99, 1.44, 6.91], [-3.74, 0.72, 6.91], [-3.76, 0.71, 10.23], [-5.01, 1.44, 10.23], [-5.0, 1.44, 13.6], [-3.75, 0.72, 13.6], [-3.75, 0.72, 16.84], [-5.0, 1.44, 16.84], [-4.99, 1.45, 20.14], [-3.73, 0.73, 20.14], [-3.73, 0.74, 23.38], [-4.98, 1.46, 23.4], [-6.24, 3.61, 6.91], [-4.99, 2.89, 6.91], [-5.01, 2.88, 10.23], [-6.27, 3.6, 10.23], [-6.26, 3.61, 13.6], [-5.0, 2.89, 13.6], [-5.0, 2.89, 16.84], [-6.26, 3.61, 16.84], [-6.24, 3.62, 20.15], [-4.99, 2.9, 20.14], [-4.98, 2.91, 23.42], [-6.23, 3.63, 23.45], [-7.49, 5.78, 6.91], [-6.24, 5.06, 6.91], [-6.27, 5.05, 10.23], [-7.52, 5.77, 10.23], [-7.51, 5.78, 13.6], [-6.26, 5.06, 13.6], [-6.26, 5.06, 16.84], [-7.51, 5.78, 16.84], [-7.49, 5.79, 20.15], [-6.24, 5.07, 20.15], [-6.23, 5.07, 23.44], [-7.48, 5.79, 23.47], [-2.49, 1.44, 6.91], [-1.23, 0.72, 6.91], [-1.26, 0.71, 10.23], [-2.51, 1.44, 10.23], [-2.5, 1.44, 13.6], [-1.25, 0.72, 13.6], [-1.25, 0.72, 16.84], [-2.5, 1.44, 16.84], [-2.48, 1.45, 20.14], [-1.23, 0.73, 20.15], [-1.23, 0.73, 23.45], [-2.48, 1.46, 23.39], [-3.74, 3.61, 6.91], [-2.49, 2.89, 6.91], [-2.51, 2.88, 10.23], [-3.76, 3.6, 10.23], [-3.75, 3.61, 13.6], [-2.5, 2.89, 13.6], [-2.5, 2.89, 16.84], [-3.75, 3.61, 16.84], [-3.73, 3.62, 20.14], [-2.48, 2.9, 20.14], [-2.48, 2.91, 23.41], [-3.73, 3.63, 23.41], [-4.99, 5.78, 6.91], [-3.74, 5.06, 6.91], [-3.76, 5.05, 10.23], [-5.01, 5.77, 10.23], [-5.0, 5.78, 13.6], [-3.75, 5.06, 13.6], [-3.75, 5.06, 16.84], [-5.0, 5.78, 16.84], [-4.99, 5.79, 20.14], [-3.73, 5.07, 20.14], [-3.73, 5.07, 23.43], [-4.98, 5.79, 23.41], [-9.99, 1.44, 6.91], [-8.74, 0.72, 6.91], [-8.77, 0.71, 10.23], [-10.02, 1.44, 10.23], [-10.01, 1.44, 13.6], [-8.76, 0.72, 13.6], [-8.76, 0.72, 16.84], [-10.01, 1.44, 16.84], [-9.99, 1.45, 20.15], [-8.74, 0.73, 20.16], [-8.73, 0.74, 23.52], [-9.99, 1.46, 23.52], [-1.23, 3.61, 6.91], [-9.99, 2.89, 6.91], [-10.02, 2.88, 10.23], [-1.26, 3.6, 10.23], [-1.25, 3.61, 13.6], [-10.01, 2.89, 13.6], [-10.01, 2.89, 16.84], [-1.25, 3.61, 16.84], [-1.23, 3.62, 20.15], [-9.99, 2.9, 20.16], [-9.99, 2.91, 23.49], [-1.23, 3.63, 23.44], [-2.49, 5.78, 6.91], [-1.23, 5.06, 6.91], [-1.26, 5.05, 10.23], [-2.51, 5.77, 10.23], [-2.5, 5.78, 13.6], [-1.25, 5.06, 13.6], [-1.25, 5.06, 16.84], [-2.5, 5.78, 16.84], [-2.48, 5.79, 20.14], [-1.23, 5.06, 20.15], [-1.23, 5.07, 23.47], [-2.48, 5.79, 23.44], [-4.91, 1.18, 53.46], [-6.31, 3.17, 52.26], [-4.57, 2.36, 52.03], [-2.82, 1.57, 51.74], [-10.24, 3.02, 51.06], [-6.15, 6.17, 50.94], [-8.01, 2.88, 50.79], [-3.76, 5.97, 50.75], [-4.2, 3.62, 50.55], [-6.29, 1.65, 49.67], [-1.69, 4.96, 49.78], [-7.28, 6.25, 49.4], [-1.47, 3.04, 49.57], [-7.02, 4.35, 49.11], [-1.25, 1.11, 49.34], [-8.91, 2.37, 48.39], [-4.56, 5.66, 48.39], [-5.04, 3.26, 48.2], [-9.51, 0.01, 48.14], [-2.66, 3.03, 48.02], [-8.41, 6.3, 47.82], [-4.7, 1.12, 47.08], [-10.33, 4.31, 47.07], [-2.97, 0.27, 46.83], [-8.58, 3.5, 46.83], [-6.85, 2.67, 46.61], [-2.51, 5.9, 46.58], [-8.9, 0.68, 45.8], [-4.52, 3.93, 45.8], [-6.51, 0.48, 45.51], [-2.13, 3.73, 45.51], [-2.61, 1.37, 45.26], [-8.24, 4.62, 45.26], [-5.77, 6.0, 44.48], [-10.15, 2.75, 44.48], [-5.68, 4.06, 44.23], [-10.06, 0.81, 44.23], [-5.59, 2.12, 43.98], [-1.21, 5.37, 43.98], [-7.5, 0.24, 43.2], [-3.12, 3.49, 43.2], [-3.6, 1.14, 42.96], [-9.23, 4.39, 42.96], [-1.21, 0.94, 42.66], [-6.84, 4.19, 42.66], [-4.48, 5.52, 41.89], [-8.86, 2.27, 41.89], [-2.76, 4.64, 41.65], [-7.14, 1.39, 41.65], [-5.41, 0.52, 41.41], [-1.03, 3.77, 41.41], [-8.68, 5.11, 40.65], [-3.05, 1.85, 40.65], [-6.29, 4.9, 40.35], [-0.66, 1.65, 40.35], [-2.39, 5.79, 40.1], [-6.77, 2.54, 40.1], [-4.31, 3.92, 39.32], [-8.68, 0.67, 39.32], [-4.21, 1.98, 39.07], [-9.84, 5.23, 39.07], [-4.12, 0.04, 38.82], [-9.75, 3.29, 38.82], [-7.29, 4.67, 38.04], [-1.66, 1.41, 38.04], [-3.38, 5.56, 37.8], [-7.76, 2.31, 37.8], [-11.01, 5.36, 37.5], [-5.38, 2.11, 37.5], [-3.01, 3.44, 36.73], [-7.39, 0.19, 36.73], [-1.29, 2.57, 36.49], [-6.92, 5.82, 36.49], [-5.2, 4.94, 36.25], [-9.58, 1.69, 36.25], [-7.21, 3.03, 35.48], [-2.83, 6.28, 35.48], [-4.83, 2.82, 35.19], [-10.46, 6.07, 35.19], [-0.92, 3.71, 34.94], [-5.3, 0.46, 34.94], [-2.84, 1.84, 34.16], [-8.47, 5.09, 34.16], [-3.99, 6.4, 33.91], [-8.37, 3.15, 33.91], [-3.91, 4.46, 33.66], [-8.28, 1.21, 33.66], [-5.82, 2.59, 32.88], [-1.44, 5.84, 32.88], [-1.91, 3.48, 32.64], [-6.29, 0.23, 32.64], [-9.54, 3.28, 32.34], [-3.91, 0.03, 32.34], [-1.57, 1.31, 31.6], [-7.21, 4.59, 31.61], [-9.84, 0.5, 31.34], [-5.49, 3.73, 31.33], [-3.77, 2.88, 31.08], [-9.33, 6.21, 31.08], [-5.73, 0.9, 30.0], [-1.19, 4.27, 30.39], [-3.4, 0.68, 30.03], [-8.9, 3.96, 30.02], [-9.51, 1.66, 29.79], [-5.22, 4.88, 29.79], [-2.64, 6.21, 29.09], [-7.16, 2.85, 28.74], [-2.48, 4.28, 28.92], [-7.02, 0.91, 28.53], [-2.27, 2.35, 28.78], [-8.14, 5.47, 28.35], [-5.09, 0.09, 26.53], [-0.51, 1.44, 27.37], [-6.09, 4.48, 27.35], [-8.34, 0.96, 27.1], [-3.8, 4.3, 27.55], [-5.25, 2.66, 26.21], [-3.73, 1.46, 26.33], [-2.28, 0.18, 26.43], [-2.28, 2.73, 26.13]], "largest_force_eV_per_A": 0.04}, "notes_on_the_results": {"warnings": ["AgAuF₄'s bare levels, and so the dipole, are those of its partly filled plane, and may be far from a real surface's. So may the line-up, where the crystals hardly bond.", "The joined cell has rearranged, moving an atom of F in AgAuF₄ by 2.0 Å, and another search could end elsewhere."]}, "run_times": ["structure search with the learned potential PET-MAD and D3 (264 atoms): 1,103 s on 16 vCPUs (Intel Xeon).", "r²SCAN+rVV10 potentials and edges of a bulk crystal in our DFT code, 2 runs (4 to 12 atoms): 3 to 5 s each on 16 vCPUs (AMD EPYC).", "HSE06 band edges of a bulk crystal in our DFT code, 2 runs (4 to 12 atoms): 4 to 8 s each on 16 vCPUs (AMD EPYC).", "r²SCAN+rVV10 relaxation of a slab in our DFT code, 3 runs (120 to 264 atoms): 54 to 3,826 s each on 16 vCPUs (AMD EPYC, Intel Xeon).", "r²SCAN+rVV10 single point of a slab in our DFT code, 3 runs (120 to 264 atoms): 78 to 822 s each on 16 vCPUs (Intel Xeon)."]}